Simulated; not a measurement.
{"formula": "CaPd5In2", "space_group": "Immm", "property": "Bader charges", "method": {"name": "r²SCAN, with Bader's analysis of the density", "program": "our DFT code", "known_error": "In our tests on over 100 crystals, our DFT code's and VASP's mean charges of an element differed by 0.01 e in the median, and by about 0.3 e at most, in perchlorates, where our DFT code's match a calculation with all the electrons."}, "notes": ["Sites are numbered by element in the order of the structure's list, and are given only where an element's atoms differ by 0.05 e or more.", "A Bader charge is not an oxidation state: in a salt it's usually smaller, and in an alloy it also counts how the atoms share the space.", "Our own script averages the atoms' charges, and gives any maximum of the density on a bond between two like atoms of a non-metal or metalloid to those atoms.", "Electrons between the atoms, as in an electride, count as an atom's unless the density has a maximum there."], "caution": "The crystal's structure or ground state is in some doubt; see the notes after the results.", "values": {"mean_charges_e": {"Ca": 1.36, "Pd": -0.54, "In": 0.67}, "charges_of_unlike_sites_e": {"Pd1": -0.42, "Pd2": -0.57}, "mean_basin_volumes_Å3": {"Ca": 12.6, "Pd": 20.3, "In": 18.9}}, "structure": {"cell": {"a": 4.165, "b": 5.774, "c": 12.618}, "sites": [["Ca", "2a", 0, 0, 0], ["Pd", "2d", 0.5, 0, 0.5], ["Pd", "8l", 0, 0.2376, 0.3875], ["In", "4j", 0.5, 0, 0.2853]], "relaxed_in": "r²SCAN", "starting_structure": "a guess, made by putting other elements into a known structure and scaling its cell"}, "ground_state": {"method": "r²SCAN", "program": "our DFT code", "energy_above_hull_meV_per_atom": 87, "magnetic_order": "none"}, "notes_on_the_results": {"notes": ["The remaining notes are on the crystal's structure and ground state.", "The crystal's relaxation moved far from the starting structure."]}, "run_times": {"this_property": ["Our DFT code, r²SCAN single point with Bader charges (8 atoms, 576 k-points): 33 s on 4 vCPUs (AMD EPYC)."]}}